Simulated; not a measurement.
{"material": "Cm AlGa₃N₄(010) [wurtzite (11-20)] on P6₃mc InN(10-10)", "family": "junctions of semiconductors and insulators", "design": {"substrate": "InN", "film": "AlGa3N4", "fit": 1}, "method": "One abrupt interface between two stoichiometric slabs in vacuum, at 0 K, with the film strained to the substrate. Indices are on the axes of each space group's standard setting. Each crystal was relaxed beforehand in r²SCAN+rVV10 in VASP. The learned potential PET-MAD ranked its faces and endings, and with D3 chose the arrangement, and but for magnetic metals and some other magnets set the film's thinning and inner displacements and each slab's far face, which DFT holds as they are. r²SCAN+rVV10 in our DFT code (PAW, 480 eV, dipole correction) relaxed up to 6 Å on each side of the interface, and the same atoms of each slab alone, for up to three pairs of endings. The values are those of the pair with the highest work of separation less the cost of its two cuts, which is the potential's less what the bare slabs gain in DFT. Band edges are those of the unstrained bulk crystals in HSE06, plus any spin–orbit shift from r²SCAN in VASP, lined up by the atoms' potentials in each slab's middle, and followed to the interface along any field there.", "check_against_measurements": {"summary": "The valence offsets were compared with published measurements on 103 pairs, whatever face was measured, and the conduction offsets on 40, many of them derived from measured gaps. They were 0.91 and 0.93 eV off (root mean square). Half of the valence offsets were within 0.38 eV, but 19 missed by over 1 eV, and the worst by 3.9 eV. Sorted afterwards, those with a face that is said to be made neutral by a partly filled plane, or with a warning of a field, did no better than predicting no change, and those with a gap of over 6 eV were about 1.2 eV off. The work and the dipole are unchecked. About a fifth of the library was added after this comparison: most of its magnets, ordered alloys and semimetals, every crystal of over 24 atoms, and those with Pr, Nd or a noble gas.", "properties": {"valence offset": {"bar": "missed, with a mean error in a change of 0.92 eV, against a bar of 0.35 and 1.76 for predicting no change", "least_change_taken_as_resolved": "0.95 eV"}, "conduction offset": {"bar": "missed, with a mean error in a change of 0.70 eV, against a bar of 0.35 and 1.42 for predicting no change", "least_change_taken_as_resolved": "0.95 eV"}}}, "known_limit": "Our DFT code often warns that a k-mesh, which is shifted off Γ, lacks the crystal's symmetry. For 107 bulk crystals with that warning, the HSE06 gaps were within 0.1 eV of VASP's. Its effect on the slabs is untested.", "warnings": ["AlGa₃N₄ is a small ordered cell, which stands for a crystal whose mixed atoms are usually disordered. Its gap and band edges may differ from a random one's by a few tenths of an eV.", "Nothing tests how far the two crystals would react in time, or whether this interface could be grown. Other faces, endings or oxygen contents can give very different values."], "caution": "Some of these results are doubtful; see the notes after them.", "substrate": {"formula": "InN", "space_group": "P6_3mc", "lattice_lengths_A": [3.54, 3.54, 5.723], "face": "(10-10)", "cells_in_the_ending": 1, "outer_planes_before_relaxing": "InN, InN at 1.0 Å", "on_the_relaxed_bare_face": "each element's outermost atom lies at a depth of 0.0 Å for N and 0.3 Å for In", "hse06_gap_eV": 0.68, "r2scan_rvv10_gap_without_spin_orbit_coupling_eV": 0.04, "spin_orbit_coupling_included": true, "bare_ionisation_energy_eV": 5.9, "bare_electron_affinity_eV": 5.21}, "film": {"formula": "AlGa3N4", "space_group": "Cm", "lattice_lengths_A": [11.642, 3.161, 5.475], "face": "(010)", "cells_in_the_ending": 1, "outer_planes_before_relaxing": "AlGa₃N₄, AlGa₃N₄ at 1.6 Å", "on_the_relaxed_bare_face": "each element's outermost atom lies at a depth of 0.0 Å for N, 0.2 Å for Ga and 0.3 Å for Al", "note": "The lattice lengths are the unstrained crystal's, and the bare levels the strained film's.", "hse06_gap_eV": 3.73, "r2scan_rvv10_gap_without_spin_orbit_coupling_eV": 2.87, "spin_orbit_coupling_included": true, "bare_ionisation_energy_eV": 6.81, "bare_electron_affinity_eV": 3.08}, "fit": "1 cell of AlGa₃N₄(010) on 3 of InN(10-10), with [001] along [0001], in 60.8 Å² and 192 atoms; the film is strained by +4.5% and +3.4% in the plane and −1.9% along its normal", "values": {"valence_offset_eV": -0.92, "conduction_offset_eV": 2.13, "work_of_separation_J_per_m2": 1.92, "shortest_distance_across_A": 1.54, "interface_dipole_eV": -0.01, "alignment": "straddling (type I), with the lower conduction edge in InN and the higher valence edge in InN"}, "standard_errors": {}, "definitions": {"valence_offset_eV": "The film's valence edge less the substrate's.", "conduction_offset_eV": "The film's conduction edge less the substrate's.", "work_of_separation_J_per_m2": "The energy to part the interface into two relaxed slabs, with the film still strained.", "shortest_distance_across_A": "The shortest distance between an atom of the substrate and one of the film.", "interface_dipole_eV": "How far joining raises the film's levels against the substrate's, from where a common vacuum level puts them."}, "search": ["the learned potential PET-MAD, with D3's dispersion, relaxed 32 placings, and has a work of separation of 1.90 J/m² for this one", "InN ends, before relaxing and in one cell of its face, in InN, InN at 1.0 Å", "AlGa₃N₄ ends, before relaxing and in one cell of its face, in AlGa₃N₄, AlGa₃N₄ at 1.6 Å", "AlGa₃N₄'s indices are on its ordered cell's axes, and its (010) is the (11-20) face of its parent wurtzite"], "other_endings": [], "bonding": "shortest distance across 1.54 Å (N–N, the film's atom first); contacts within 1.17 times their covalent radii and 0.7 Å of both atoms' shortest: N–N 1.6 per nm² at 1.54 Å, Al–N 1.6 per nm² at 1.88 Å, Ga–N 1.6 per nm² at 1.95 Å, N–In 3.3 per nm² at 2.23–2.25 Å, Ga–In 3.3 per nm² at 2.45–2.92 Å", "structure": {"cell_A": [[0.0, 5.723, 0.0], [-10.621, 0.0, 0.0], [0.0, 0.0, 56.0]], "symbols": "In N In N In N In N In N In N In N In N In N In N In N In N In N In N In N In N In N In N In N In N In N In N In N In N In N In N In N In N In N In N In N In N In N In N In N In N In N In N In N In N In N In N In N In N In N In N In N In N Ga Ga Ga Al N N N N Ga Ga Ga Al N N N N Ga Ga Ga Al N N N N Ga Ga Ga Al N N N N Ga Ga Ga Al N N N N Ga Ga Ga Al N N N N Ga Ga Ga Al N N N N Ga Ga Ga Al N N N N Ga Ga Ga Al N N N N Ga Ga Ga Al N N N N Ga Ga Ga Al N N N N Ga Ga Ga Al N N N N", "substrate_atoms": 96, "positions_from_the_learned_potential_A": [[-5.31, 5.55, 7.68], [-5.31, 3.54, 7.39], [-7.08, 2.88, 8.32], [-7.08, 0.72, 8.4], [-3.54, 5.71, 10.5], [-3.54, 3.56, 10.44], [-5.31, 2.89, 11.45], [-5.31, 0.71, 11.46], [-5.31, 0.01, 13.51], [-5.31, 3.57, 13.51], [-7.08, 2.87, 14.53], [-7.08, 0.7, 14.53], [-3.54, 0.01, 16.57], [-3.54, 3.57, 16.57], [-5.31, 2.87, 17.6], [-5.31, 0.7, 17.6], [-5.31, 0.01, 19.64], [-5.31, 3.57, 19.64], [-7.08, 2.87, 20.66], [-7.08, 0.7, 20.66], [-3.54, 0.01, 22.71], [-3.54, 3.57, 22.71], [-5.31, 2.87, 23.73], [-5.31, 0.7, 23.73], [-5.22, 0.03, 25.8], [-5.23, 3.58, 25.79], [-7.06, 2.85, 26.62], [-7.09, 0.7, 26.68], [-3.56, 0.11, 29.26], [-3.54, 3.61, 29.13], [-5.49, 2.86, 29.79], [-5.62, 0.74, 29.92], [-1.77, 5.55, 7.68], [-1.77, 3.54, 7.39], [-3.54, 2.88, 8.32], [-3.54, 0.72, 8.4], [-0.0, 5.71, 10.5], [-0.0, 3.56, 10.44], [-1.77, 2.89, 11.45], [-1.77, 0.71, 11.46], [-1.77, 0.01, 13.51], [-1.77, 3.57, 13.51], [-3.54, 2.87, 14.53], [-3.54, 0.7, 14.53], [-0.0, 0.01, 16.57], [-0.0, 3.57, 16.57], [-1.77, 2.87, 17.6], [-1.77, 0.7, 17.6], [-1.77, 0.01, 19.64], [-1.77, 3.57, 19.64], [-3.54, 2.87, 20.66], [-3.54, 0.7, 20.66], [-0.0, 0.01, 22.71], [-0.0, 3.57, 22.71], [-1.77, 2.87, 23.73], [-1.77, 0.7, 23.73], [-1.83, 0.04, 25.82], [-1.84, 3.58, 25.79], [-3.53, 2.89, 26.95], [-3.55, 0.7, 27.04], [-10.59, 5.71, 28.77], [-10.58, 3.57, 28.64], [-1.58, 2.96, 29.88], [-1.53, 0.83, 29.91], [-8.85, 5.55, 7.68], [-8.85, 3.54, 7.39], [-0.0, 2.88, 8.32], [-0.0, 0.72, 8.4], [-7.08, 5.71, 10.5], [-7.08, 3.56, 10.44], [-8.85, 2.89, 11.45], [-8.85, 0.71, 11.46], [-8.85, 0.01, 13.51], [-8.85, 3.57, 13.51], [-10.62, 2.87, 14.53], [-10.62, 0.7, 14.53], [-7.08, 0.01, 16.57], [-7.08, 3.57, 16.57], [-8.85, 2.87, 17.6], [-8.85, 0.7, 17.6], [-8.85, 0.01, 19.64], [-8.85, 3.57, 19.64], [-10.62, 2.87, 20.66], [-10.62, 0.7, 20.66], [-7.08, 0.01, 22.71], [-7.08, 3.57, 22.71], [-8.85, 2.87, 23.73], [-8.85, 0.7, 23.73], [-8.87, 5.71, 25.72], [-8.86, 3.57, 25.73], [-0.03, 2.86, 26.65], [-10.61, 0.7, 26.76], [-7.12, 5.68, 28.64], [-7.11, 3.54, 28.63], [-8.82, 2.77, 29.63], [-8.8, 0.59, 29.97], [-9.41, 1.32, 48.39], [-1.45, 2.79, 48.38], [-4.09, 1.3, 48.39], [-6.74, 2.77, 48.36], [-0.62, 1.13, 48.53], [-3.27, 2.96, 48.61], [-5.92, 1.18, 48.57], [-8.52, 2.93, 48.57], [-3.99, 3.98, 47.15], [-6.63, 0.1, 47.14], [-9.28, 3.97, 47.15], [-1.31, 0.11, 47.12], [-5.99, 3.94, 47.09], [-8.62, 0.1, 47.12], [-0.67, 4.02, 47.11], [-3.26, 0.1, 47.12], [-9.3, 1.1, 45.51], [-1.33, 2.98, 45.51], [-3.98, 1.1, 45.51], [-6.64, 2.99, 45.51], [-0.7, 1.07, 45.53], [-3.33, 2.98, 45.55], [-5.99, 1.15, 45.54], [-8.59, 2.97, 45.54], [-3.99, 3.96, 43.99], [-6.64, 0.13, 43.99], [-9.29, 3.95, 43.99], [-1.32, 0.13, 43.99], [-6.01, 3.94, 43.99], [-8.63, 0.1, 43.99], [-0.68, 4.01, 43.99], [-3.27, 0.09, 43.99], [-9.3, 1.09, 42.44], [-1.33, 2.99, 42.44], [-3.98, 1.09, 42.44], [-6.63, 2.99, 42.44], [-0.7, 1.08, 42.44], [-3.32, 2.96, 42.44], [-5.99, 1.15, 42.44], [-8.58, 2.95, 42.44], [-3.99, 3.96, 40.89], [-6.64, 0.13, 40.89], [-9.29, 3.95, 40.89], [-1.32, 0.13, 40.89], [-6.01, 3.94, 40.89], [-8.63, 0.1, 40.89], [-0.68, 4.01, 40.89], [-3.27, 0.09, 40.89], [-9.3, 1.09, 39.34], [-1.33, 2.99, 39.34], [-3.98, 1.09, 39.34], [-6.63, 2.99, 39.34], [-0.7, 1.08, 39.34], [-3.32, 2.96, 39.34], [-5.99, 1.15, 39.34], [-8.58, 2.95, 39.34], [-3.99, 3.96, 37.79], [-6.64, 0.13, 37.79], [-9.29, 3.95, 37.79], [-1.32, 0.13, 37.79], [-6.01, 3.94, 37.79], [-8.63, 0.1, 37.79], [-0.68, 4.01, 37.79], [-3.27, 0.09, 37.79], [-9.3, 1.1, 36.22], [-1.32, 2.98, 36.26], [-3.99, 1.08, 36.27], [-6.64, 2.99, 36.26], [-0.69, 1.07, 36.23], [-3.31, 2.94, 36.27], [-5.99, 1.15, 36.23], [-8.58, 2.96, 36.23], [-4.0, 3.96, 34.79], [-6.65, 0.12, 34.69], [-9.3, 3.97, 34.72], [-1.32, 0.13, 34.69], [-6.01, 3.93, 34.7], [-8.64, 0.12, 34.61], [-0.67, 4.02, 34.71], [-3.27, 0.09, 34.73], [-9.31, 1.15, 33.04], [-1.31, 2.98, 33.18], [-4.01, 1.08, 33.19], [-6.65, 2.97, 33.16], [-0.69, 1.09, 33.1], [-3.29, 2.89, 33.23], [-6.0, 1.15, 33.14], [-8.59, 3.0, 33.15], [-4.05, 4.09, 32.01], [-6.44, 0.09, 31.56], [-9.38, 4.07, 31.7], [-1.49, 0.11, 31.64], [-5.91, 3.91, 31.71], [-8.52, 0.16, 31.38], [-0.75, 4.07, 31.66], [-3.33, 0.02, 31.77]], "relaxed_positions_A": [[-5.31, 5.55, 7.68], [-5.31, 3.54, 7.39], [-7.08, 2.88, 8.32], [-7.08, 0.72, 8.4], [-3.54, 5.71, 10.5], [-3.54, 3.56, 10.44], [-5.31, 2.89, 11.45], [-5.31, 0.71, 11.46], [-5.31, 0.01, 13.51], [-5.31, 3.57, 13.51], [-7.08, 2.87, 14.53], [-7.08, 0.7, 14.53], [-3.54, 0.01, 16.57], [-3.54, 3.57, 16.57], [-5.31, 2.87, 17.6], [-5.31, 0.7, 17.6], [-5.31, 0.01, 19.64], [-5.31, 3.57, 19.64], [-7.08, 2.87, 20.66], [-7.08, 0.7, 20.66], [-3.54, 0.01, 22.71], [-3.54, 3.57, 22.71], [-5.31, 2.87, 23.73], [-5.31, 0.7, 23.73], [-5.22, 0.02, 25.81], [-5.22, 3.57, 25.78], [-7.05, 2.85, 26.62], [-7.09, 0.7, 26.68], [-3.56, 0.12, 29.29], [-3.54, 3.61, 29.15], [-5.51, 2.87, 29.82], [-5.61, 0.74, 29.94], [-1.77, 5.55, 7.68], [-1.77, 3.54, 7.39], [-3.54, 2.88, 8.32], [-3.54, 0.72, 8.4], [-0.0, 5.71, 10.5], [-0.0, 3.56, 10.44], [-1.77, 2.89, 11.45], [-1.77, 0.71, 11.46], [-1.77, 0.01, 13.51], [-1.77, 3.57, 13.51], [-3.54, 2.87, 14.53], [-3.54, 0.7, 14.53], [0.0, 0.01, 16.57], [0.0, 3.57, 16.57], [-1.77, 2.87, 17.6], [-1.77, 0.7, 17.6], [-1.77, 0.01, 19.64], [-1.77, 3.57, 19.64], [-3.54, 2.87, 20.66], [-3.54, 0.7, 20.66], [0.0, 0.01, 22.71], [0.0, 3.57, 22.71], [-1.77, 2.87, 23.73], [-1.77, 0.7, 23.73], [-1.83, 0.03, 25.84], [-1.85, 3.58, 25.77], [-3.53, 2.9, 26.98], [-3.55, 0.71, 27.05], [-10.57, 5.7, 28.8], [-10.6, 3.57, 28.62], [-1.55, 2.97, 29.91], [-1.54, 0.82, 29.92], [-8.85, 5.55, 7.68], [-8.85, 3.54, 7.39], [0.0, 2.88, 8.32], [-0.0, 0.72, 8.4], [-7.08, 5.71, 10.5], [-7.08, 3.56, 10.44], [-8.85, 2.89, 11.45], [-8.85, 0.71, 11.46], [-8.85, 0.01, 13.51], [-8.85, 3.57, 13.51], [-10.62, 2.87, 14.53], [-10.62, 0.7, 14.53], [-7.08, 0.01, 16.57], [-7.08, 3.57, 16.57], [-8.85, 2.87, 17.6], [-8.85, 0.7, 17.6], [-8.85, 0.01, 19.64], [-8.85, 3.57, 19.64], [-10.62, 2.87, 20.66], [-10.62, 0.7, 20.66], [-7.08, 0.01, 22.71], [-7.08, 3.57, 22.71], [-8.85, 2.87, 23.73], [-8.85, 0.7, 23.73], [-8.87, 5.71, 25.72], [-8.86, 3.56, 25.72], [-0.03, 2.85, 26.66], [-10.6, 0.7, 26.77], [-7.14, 5.68, 28.66], [-7.08, 3.55, 28.6], [-8.81, 2.8, 29.65], [-8.8, 0.6, 29.96], [-9.42, 1.34, 48.43], [-1.46, 2.81, 48.41], [-4.1, 1.33, 48.42], [-6.75, 2.8, 48.39], [-0.63, 1.16, 48.56], [-3.28, 2.98, 48.65], [-5.93, 1.2, 48.6], [-8.53, 2.95, 48.6], [-4.0, 4.01, 47.19], [-6.64, 0.13, 47.18], [-9.29, 4.0, 47.18], [-1.32, 0.14, 47.15], [-6.0, 3.97, 47.13], [-8.63, 0.12, 47.15], [-0.68, 4.05, 47.14], [-3.27, 0.13, 47.15], [-9.31, 1.13, 45.55], [-1.34, 3.01, 45.54], [-3.99, 1.12, 45.54], [-6.65, 3.01, 45.54], [-0.71, 1.09, 45.56], [-3.33, 3.0, 45.58], [-6.0, 1.17, 45.57], [-8.6, 3.0, 45.57], [-4.0, 3.98, 44.02], [-6.65, 0.15, 44.02], [-9.3, 3.97, 44.02], [-1.33, 0.16, 44.02], [-6.01, 3.97, 44.02], [-8.64, 0.13, 44.02], [-0.68, 4.04, 44.02], [-3.28, 0.12, 44.02], [-9.31, 1.12, 42.47], [-1.34, 3.01, 42.47], [-3.99, 1.11, 42.47], [-6.64, 3.02, 42.47], [-0.7, 1.1, 42.47], [-3.33, 2.99, 42.47], [-6.0, 1.18, 42.47], [-8.59, 2.98, 42.47], [-4.0, 3.98, 40.92], [-6.65, 0.15, 40.92], [-9.3, 3.97, 40.92], [-1.33, 0.16, 40.92], [-6.01, 3.97, 40.92], [-8.64, 0.13, 40.92], [-0.68, 4.04, 40.92], [-3.28, 0.12, 40.92], [-9.31, 1.12, 39.37], [-1.34, 3.01, 39.37], [-3.99, 1.11, 39.37], [-6.64, 3.02, 39.37], [-0.7, 1.1, 39.37], [-3.33, 2.99, 39.37], [-6.0, 1.18, 39.37], [-8.59, 2.98, 39.37], [-4.0, 3.98, 37.82], [-6.65, 0.15, 37.82], [-9.3, 3.97, 37.82], [-1.33, 0.16, 37.82], [-6.01, 3.97, 37.82], [-8.64, 0.13, 37.82], [-0.68, 4.04, 37.82], [-3.28, 0.12, 37.82], [-9.31, 1.12, 36.24], [-1.33, 3.01, 36.28], [-3.99, 1.11, 36.29], [-6.65, 3.01, 36.28], [-0.7, 1.1, 36.26], [-3.32, 2.97, 36.3], [-6.0, 1.17, 36.27], [-8.59, 2.99, 36.29], [-4.0, 3.98, 34.81], [-6.66, 0.14, 34.71], [-9.3, 4.0, 34.75], [-1.32, 0.15, 34.71], [-6.01, 3.95, 34.74], [-8.65, 0.15, 34.64], [-0.67, 4.04, 34.75], [-3.28, 0.11, 34.77], [-9.31, 1.18, 33.04], [-1.31, 3.01, 33.2], [-4.02, 1.1, 33.22], [-6.67, 2.99, 33.19], [-0.69, 1.11, 33.13], [-3.29, 2.92, 33.26], [-6.0, 1.17, 33.17], [-8.6, 3.03, 33.22], [-4.05, 4.11, 32.03], [-6.47, 0.11, 31.57], [-9.34, 4.05, 31.69], [-1.48, 0.11, 31.66], [-5.91, 3.93, 31.74], [-8.52, 0.19, 31.42], [-0.75, 4.08, 31.69], [-3.33, 0.04, 31.8]], "largest_force_eV_per_A": 0.068}, "notes_on_the_results": {"warnings": ["r²SCAN all but closes InN's gap, so its edges are less sure."]}, "run_times": ["structure search with the learned potential PET-MAD and D3 (192 atoms): 307 s on 16 vCPUs (AMD EPYC).", "r²SCAN+rVV10 potentials and edges of a bulk crystal in our DFT code, 2 runs (4 to 8 atoms): 4 to 8 s each on 16 vCPUs (AMD EPYC, Intel Xeon).", "HSE06 band edges of a bulk crystal in our DFT code, 2 runs (4 to 8 atoms): 6 to 14 s each on 16 vCPUs (AMD EPYC, Intel Xeon).", "r²SCAN+rVV10 relaxation of a slab in our DFT code, 3 runs (96 to 192 atoms): 60 to 1,085 s each on 16 vCPUs (AMD EPYC, Intel Xeon).", "r²SCAN+rVV10 single point of a slab in our DFT code, 3 runs (96 to 192 atoms): 32 to 246 s each on 16 vCPUs (AMD EPYC, Intel Xeon)."]}